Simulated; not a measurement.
{"series": "Wet etching by HF₂⁻ with NH₄⁺, with 3 further water molecules: Si–NH₂, with NH₂ or OH on the centre", "what_changes": "the number of OH groups on the centre", "about": "These values are gathered from the members' own records, and the series may have further members that aren't given here. A pair of members is compared in the methods that have both. The methods disagree on it if two put it in opposite orders, each by more than any stated margin, and it's otherwise too close to tell if one is within that margin. Signs are counted likewise. A percentage is null where the mean size is within the margin. Agreement between methods doesn't show that they're right.", "quantities": [{"quantity": "the free-energy barrier at 25 °C, in kJ/mol, as the largest rise from the separate reactants, their complex or an intermediate", "methods_and_checks": ["Each cluster is a free molecule, whose name gives the bond that breaks after a dash, or as atoms 1 and 2 of its SMILES, and one step's rate isn't a film's etch rate. The functionals' values are def2-TZVPD single points by PySCF 2.15.1, in SMD water unless another continuum is named, on B3LYP-D4's structures, which a learned potential proposed, and with B3LYP-D4's vibrations. Any CCSD(T) is Psi4 1.11's DLPNO, with MP2's correction to the basis limit and ωB97M-V's solvation. The separate reactants are the cluster alone, and the etchant with its waters, each at 1 mol/L but for water, which is pure. Every method's barrier is along the path whose top is the lowest found by ωB97M-V, though it may start from a minimum beside that path, and every method's highest free energy is on that same path, which needn't be the lowest by the other methods. These calculations missed their check against measurements. ωB97M-V's barriers are 13 kJ/mol (17%) off on average for molecules in water, and order 49 of 53 clearly different pairs rightly, but its differences are about as far off as the measured ones are large. Against films' etch rates it's 27 kJ/mol (30%) off for Si, Ge and their compounds, and 44 (54%) too low for metals' oxides. It orders only 24 of 35 clear pairs of films rightly, and wrongly makes nitride faster than silica in dilute HF, and Ge slower than Si in H₂O₂.", "The etchant's parts start together, and the cost of bringing them together from a dilute bath is left out."], "members": [{"member": "Si(NH₂)₃–NH₂", "note": "Associative. Its zero leaves out the coming together of HF₂⁻ and NH₄⁺ from a dilute bath, whose free energy is +11 kJ/mol by ωB97M-V at 1 mol/L, from three waters round each.", "ωB97M-V": 26.2, "PBE0-D3(BJ)": 26.6, "r²SCAN-D4": 25.7, "LC-ωPBE-D3(BJ)": 27.4, "ωB97M-V in C-PCM": 45.3}, {"member": "Si(NH₂)₂(OH)–NH₂", "note": "Associative. Its zero leaves out the coming together of HF₂⁻ and NH₄⁺ from a dilute bath, whose free energy is +11 kJ/mol by ωB97M-V at 1 mol/L, from three waters round each.", "ωB97M-V": 24.1, "PBE0-D3(BJ)": 27.1, "r²SCAN-D4": 25.5, "LC-ωPBE-D3(BJ)": 32.0, "ωB97M-V in C-PCM": 26.9}, {"member": "Si(NH₂)(OH)₂–NH₂", "note": "Associative. Its zero leaves out the coming together of HF₂⁻ and NH₄⁺ from a dilute bath, whose free energy is +11 kJ/mol by ωB97M-V at 1 mol/L, from three waters round each.", "ωB97M-V": 24.6, "PBE0-D3(BJ)": 27.5, "r²SCAN-D4": 22.4, "LC-ωPBE-D3(BJ)": 23.9, "ωB97M-V in C-PCM": 29.9}, {"member": "Si(OH)₃–NH₂", "note": "Associative. Its zero leaves out the coming together of HF₂⁻ and NH₄⁺ from a dilute bath, whose free energy is +11 kJ/mol by ωB97M-V at 1 mol/L, from three waters round each.", "ωB97M-V": 20.4, "PBE0-D3(BJ)": 24.8, "r²SCAN-D4": 20.1, "LC-ωPBE-D3(BJ)": 21.8, "ωB97M-V in C-PCM": 23.4}], "agreement": {"margin": 4.0, "all methods": {"on_each_member's_sign": {"agree": 4, "disagree": 0}, "on_each_pair's_order": {"agree": 0, "disagree": 1, "too_close_to_tell": 5}}, "PBE0-D3(BJ) against ωB97M-V": {"on_each_member's_sign": {"agree": 4, "disagree": 0}, "on_each_pair's_order": {"agree": 0, "disagree": 0, "too_close_to_tell": 6}, "mean_difference": 2.68, "mean_absolute_difference_as_percent_of_the_mean_size": 11.2, "mean_absolute_difference_in_changes_between_members_as_percent_of_their_mean_size": null}, "r²SCAN-D4 against ωB97M-V": {"on_each_member's_sign": {"agree": 4, "disagree": 0}, "on_each_pair's_order": {"agree": 1, "disagree": 0, "too_close_to_tell": 5}, "mean_difference": -0.4, "mean_absolute_difference_as_percent_of_the_mean_size": 4.6, "mean_absolute_difference_in_changes_between_members_as_percent_of_their_mean_size": null}, "LC-ωPBE-D3(BJ) against ωB97M-V": {"on_each_member's_sign": {"agree": 4, "disagree": 0}, "on_each_pair's_order": {"agree": 1, "disagree": 0, "too_close_to_tell": 5}, "mean_difference": 2.45, "mean_absolute_difference_as_percent_of_the_mean_size": 11.8, "mean_absolute_difference_in_changes_between_members_as_percent_of_their_mean_size": null}, "ωB97M-V in C-PCM against ωB97M-V": {"on_each_member's_sign": {"agree": 4, "disagree": 0}, "on_each_pair's_order": {"agree": 2, "disagree": 0, "too_close_to_tell": 4}, "mean_difference": 7.55, "mean_absolute_difference_as_percent_of_the_mean_size": 31.7, "mean_absolute_difference_in_changes_between_members_as_percent_of_their_mean_size": null}}}, {"quantity": "the path's highest free energy above the separate reactants at 25 °C, in kJ/mol", "methods_and_checks": ["Each cluster is a free molecule, whose name gives the bond that breaks after a dash, or as atoms 1 and 2 of its SMILES, and one step's rate isn't a film's etch rate. The functionals' values are def2-TZVPD single points by PySCF 2.15.1, in SMD water unless another continuum is named, on B3LYP-D4's structures, which a learned potential proposed, and with B3LYP-D4's vibrations. Any CCSD(T) is Psi4 1.11's DLPNO, with MP2's correction to the basis limit and ωB97M-V's solvation. The separate reactants are the cluster alone, and the etchant with its waters, each at 1 mol/L but for water, which is pure. Every method's barrier is along the path whose top is the lowest found by ωB97M-V, though it may start from a minimum beside that path, and every method's highest free energy is on that same path, which needn't be the lowest by the other methods. These calculations missed their check against measurements. ωB97M-V's barriers are 13 kJ/mol (17%) off on average for molecules in water, and order 49 of 53 clearly different pairs rightly, but its differences are about as far off as the measured ones are large. Against films' etch rates it's 27 kJ/mol (30%) off for Si, Ge and their compounds, and 44 (54%) too low for metals' oxides. It orders only 24 of 35 clear pairs of films rightly, and wrongly makes nitride faster than silica in dilute HF, and Ge slower than Si in H₂O₂.", "The etchant's parts start together, and the cost of bringing them together from a dilute bath is left out."], "members": [{"member": "Si(NH₂)₃–NH₂", "ωB97M-V": 26.2, "PBE0-D3(BJ)": 24.6, "r²SCAN-D4": 17.4, "LC-ωPBE-D3(BJ)": 22.4, "ωB97M-V in C-PCM": 45.3}, {"member": "Si(NH₂)₂(OH)–NH₂", "ωB97M-V": 17.1, "PBE0-D3(BJ)": 14.9, "r²SCAN-D4": 9.0, "LC-ωPBE-D3(BJ)": 14.7, "ωB97M-V in C-PCM": 26.9}, {"member": "Si(NH₂)(OH)₂–NH₂", "ωB97M-V": 24.6, "PBE0-D3(BJ)": 20.1, "r²SCAN-D4": 10.6, "LC-ωPBE-D3(BJ)": 23.9, "ωB97M-V in C-PCM": 29.9}, {"member": "Si(OH)₃–NH₂", "ωB97M-V": 20.4, "PBE0-D3(BJ)": 18.6, "r²SCAN-D4": 8.4, "LC-ωPBE-D3(BJ)": 20.4, "ωB97M-V in C-PCM": 23.4}], "agreement": {"margin": 4.0, "all methods": {"on_each_member's_sign": {"agree": 4, "disagree": 0}, "on_each_pair's_order": {"agree": 1, "disagree": 0, "too_close_to_tell": 5}}, "PBE0-D3(BJ) against ωB97M-V": {"on_each_member's_sign": {"agree": 4, "disagree": 0}, "on_each_pair's_order": {"agree": 3, "disagree": 0, "too_close_to_tell": 3}, "mean_difference": -2.52, "mean_absolute_difference_as_percent_of_the_mean_size": 11.4, "mean_absolute_difference_in_changes_between_members_as_percent_of_their_mean_size": 28.9}, "r²SCAN-D4 against ωB97M-V": {"on_each_member's_sign": {"agree": 4, "disagree": 0}, "on_each_pair's_order": {"agree": 2, "disagree": 0, "too_close_to_tell": 4}, "mean_difference": -10.7, "mean_absolute_difference_as_percent_of_the_mean_size": 48.6, "mean_absolute_difference_in_changes_between_members_as_percent_of_their_mean_size": 66.3}, "LC-ωPBE-D3(BJ) against ωB97M-V": {"on_each_member's_sign": {"agree": 4, "disagree": 0}, "on_each_pair's_order": {"agree": 2, "disagree": 0, "too_close_to_tell": 4}, "mean_difference": -1.73, "mean_absolute_difference_as_percent_of_the_mean_size": 7.8, "mean_absolute_difference_in_changes_between_members_as_percent_of_their_mean_size": 41.6}, "ωB97M-V in C-PCM against ωB97M-V": {"on_each_member's_sign": {"agree": 4, "disagree": 0}, "on_each_pair's_order": {"agree": 3, "disagree": 0, "too_close_to_tell": 3}, "mean_difference": 9.3, "mean_absolute_difference_as_percent_of_the_mean_size": 42.1, "mean_absolute_difference_in_changes_between_members_as_percent_of_their_mean_size": 167.6}}}]}